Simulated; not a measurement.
{"material": "Pm-3m YZn(100) on P-31m InSiTe₃(0001)", "family": "metals on semiconductors and insulators", "design": {"substrate": "InSiTe3", "film": "YZn", "fit": 1}, "method": "One abrupt interface between two stoichiometric slabs in vacuum, at 0 K, with the film strained to the substrate. Indices are on the axes of each space group's standard setting. Each crystal was relaxed beforehand in r²SCAN+rVV10 in VASP. The learned potential PET-MAD ranked its faces and endings, and with D3 chose the arrangement, and but for magnetic metals and some other magnets set the film's thinning and inner displacements and each slab's far face, which DFT holds as they are. r²SCAN+rVV10 in our DFT code (PAW, 480 eV, dipole correction) relaxed up to 6 Å on each side of the interface, and the same atoms of each slab alone, for up to three pairs of endings. The values are those of the pair with the highest work of separation less the cost of its two cuts, which is the potential's less what the bare slabs gain in DFT. Band edges are those of the unstrained bulk crystals in HSE06, plus any spin–orbit shift from r²SCAN in VASP, lined up by the atoms' potentials in each slab's middle, and followed to the interface along any field there.", "check_against_measurements": {"summary": "The barriers were compared with published measurements on 249 pairs, whatever face was measured and with a pair's two barriers related by its measured gap, and were 0.45 eV off for electrons and 0.53 for holes (root mean square), with the largest misses on wide gaps. Their differences between two substrates under one metal beat predicting none, though for electrons only narrowly without the gaps of over 5 eV, but those between two metals on one substrate didn't: they were 0.44 eV off against 0.38, though 70% of those measured at 0.2 eV or more had the right sign. The works were compared with those of 62 pairs, mostly from liquid drops on ceramics or glass and then raised by 28% (the median by which the solid metals' calculated surface energies exceed their liquids' measured surface tensions), and were 0.76 J/m² too high on average, most of all on nitrides, SiC and diamond, and their differences were worse than predicting none (1.04 against 0.54 J/m²). The dipole is unchecked. Where two metals' barriers were calculated to differ by 0.65 eV or more, the measured difference was typically a third of that, so a ranking of metals is the calculation's, and may not hold in real contacts. The 25 electron barriers that were calculated at 0.6 eV or less, with 1.5 eV or more for holes, were 0.5 eV too low on average. About a fifth of the library was added after this comparison: most of its magnets, ordered alloys and semimetals, every crystal of over 24 atoms, and those with Pr, Nd or a noble gas. Eleven electron barriers with those metals, seven of them Cr's, were then 0.77 eV off, or 0.43 without Cr on BN, which was 2.2 eV too low. Three more were stopped unfinished.", "properties": {"electron barrier": {"bar": "missed, with an error in a change of substrate of 0.63 eV, against a bar of 0.40 and 1.31 for predicting no change", "least_change_taken_as_resolved": "0.65 eV"}, "hole barrier": {"bar": "missed, with an error in a change of substrate of 0.80 eV, against a bar of 0.40 and 1.71 for predicting no change", "least_change_taken_as_resolved": "0.8 eV"}}, "failed": {"a barrier's change between two metals on one substrate": "an error of 0.44 eV, against a bar of 0.40 and 0.38 for predicting no change", "work of separation": "an error in a change of 1.04 J/m², against a bar of 0.45 and 0.54 for predicting no change"}}, "known_limit": "Against measurements of liquid metals on crystals with a gap, this method's works of separation did worse than predicting no change. They are those of ideal, clean faces, and can be many times the measured ones, above all on diamond, SiC and nitrides.", "warnings": ["Nothing tests how far the two crystals would react in time, or whether this interface could be grown. Other faces, endings or oxygen contents can give very different values."], "caution": "Some of these results are doubtful; see the notes after them.", "substrate": {"formula": "InSiTe3", "space_group": "P-31m", "lattice_lengths_A": [7.08, 7.08, 7.206], "face": "(0001)", "cells_in_the_ending": 1, "outer_planes_before_relaxing": "Te₃, Si at 0.7 Å, In₂ at 1.9 Å", "on_the_relaxed_bare_face": "each element's outermost atom lies at a depth of 0.0 Å for Te, 0.7 Å for Si and 1.9 Å for In", "hse06_gap_eV": 0.87, "r2scan_rvv10_gap_without_spin_orbit_coupling_eV": 0.67, "spin_orbit_coupling_included": true, "bare_ionisation_energy_eV": 5.44, "bare_electron_affinity_eV": 4.57}, "film": {"formula": "YZn", "space_group": "Pm-3m", "lattice_lengths_A": [3.553, 3.553, 3.553], "face": "(100)", "cells_in_the_ending": 1, "outer_planes_before_relaxing": "Y, Zn at 1.8 Å", "on_the_relaxed_bare_face": "each element's outermost atom lies at a depth of 0.0 Å for Y and 1.6 Å for Zn", "note": "The lattice lengths are the unstrained crystal's, and the bare levels the strained film's.", "bare_work_function_eV": 3.14}, "fit": "10 cells of YZn(100) on 3 of InSiTe₃(0001), with [001] along [11-20], in 130.2 Å² and 200 atoms; the film is strained by +3.5% and −0.4% in the plane and −1.4% along its normal", "values": {"electron_barrier_eV": 0.13, "hole_barrier_eV": 0.74, "work_of_separation_J_per_m2": 2.07, "shortest_distance_across_A": 2.9, "interface_dipole_eV": -1.56}, "standard_errors": {"electron_barrier_eV": 0.2, "hole_barrier_eV": 0.2, "interface_dipole_eV": 0.2}, "definitions": {"electron_barrier_eV": "The substrate's conduction edge less the Fermi level.", "hole_barrier_eV": "The Fermi level less the substrate's valence edge.", "work_of_separation_J_per_m2": "The energy to part the interface into two relaxed slabs, with the film still strained.", "shortest_distance_across_A": "The shortest distance between an atom of the substrate and one of the film.", "interface_dipole_eV": "How far joining raises the film's levels against the substrate's, from where a common vacuum level puts them.", "standard_errors": "Rough allowances for tied endings, a field in a slab, charge in r²SCAN's bands or a semimetal's gap on the k-mesh. They aren't statistical, and leave out the method's own error."}, "search": ["the learned potential PET-MAD, with D3's dispersion, relaxed 32 placings of 2 pairs of endings, and has a work of separation of 2.17 J/m² for this one", "InSiTe₃ ends, before relaxing and in one cell of its face, in Te₃, Si at 0.7 Å, In₂ at 1.9 Å", "YZn ends, before relaxing and in one cell of its face, in Y, Zn at 1.8 Å"], "other_endings": ["in the same DFT with YZn ending in Zn, Y at 1.8 Å, which ranks 1.08 J/m² behind: electron barrier 0.15 eV, hole barrier 0.73 eV, dipole −0.42 eV and work of separation 0.96 J/m², with a bare work function of 4.30 eV for YZn and Zn–Te nearest across (its joined cell's furthest atom, of Zn, moved 0.67 Å; less sure, for charge in r²SCAN's own bands)"], "bonding": "shortest distance across 2.90 Å (Y–Te, the film's atom first); contacts within 1.17 times their covalent radii and 0.7 Å of both atoms' shortest: Y–Te 23.0 per nm² at 2.90–3.48 Å, Y–Si 4.6 per nm² at 2.94–3.32 Å, Zn–Te 1.5 per nm² at 2.97–3.00 Å, Y–In 0.8 per nm² at 3.27 Å", "structure": {"cell_A": [[7.08, 0.0, 0.0], [-3.54, 18.394, 0.0], [0.0, 0.0, 53.76]], "symbols": "Te Te Te Si In In Si Te Te Te Te Te Te Si In In Si Te Te Te Te Te Te Si In In Si Te Te Te Te Te Te Si In In Si Te Te Te Te Te Te Si In In Si Te Te Te Te Te Te Si In In Si Te Te Te Te Te Te Si In In Si Te Te Te Te Te Te Si In In Si Te Te Te Te Te Te Si In In Si Te Te Te Te Te Te Si In In Si Te Te Te Te Te Te Si In In Si Te Te Te Te Te Te Si In In Si Te Te Te Zn Y Zn Y Zn Y Zn Y Zn Y Zn Y Zn Y Zn Y Zn Y Zn Y Zn Y Zn Y Zn Y Zn Y Zn Y Zn Y Zn Y Zn Y Zn Y Zn Y Zn Y Zn Y Zn Y Zn Y Zn Y Zn Y Zn Y Zn Y Zn Y Zn Y Zn Y Zn Y Zn Y Zn Y Zn Y Zn Y Zn Y Zn Y Zn Y Zn Y", "substrate_atoms": 120, "positions_from_the_learned_potential_A": [[4.74, 4.05, 6.96], [1.2, 2.07, 6.96], [1.14, 6.13, 6.96], [3.54, 18.39, 7.7], [0.0, 4.09, 8.85], [3.54, 2.05, 8.85], [0.0, 0.0, 10.0], [5.88, 2.08, 10.74], [2.34, 4.05, 10.74], [-1.14, 6.13, 10.74], [4.74, 4.05, 14.15], [1.2, 2.08, 14.15], [1.14, 6.13, 14.15], [0.0, 0.0, 14.89], [0.0, 4.09, 16.05], [3.54, 2.04, 16.05], [0.0, 0.0, 17.2], [5.88, 2.08, 17.95], [2.34, 4.05, 17.95], [-1.14, 6.13, 17.95], [4.74, 4.05, 21.36], [1.2, 2.08, 21.36], [1.14, 6.13, 21.36], [0.0, 0.0, 22.1], [0.0, 4.09, 23.25], [3.54, 2.04, 23.25], [0.0, 0.0, 24.41], [5.88, 2.08, 25.15], [2.34, 4.05, 25.15], [-1.14, 6.13, 25.15], [4.76, 3.98, 28.05], [1.04, 1.53, 29.17], [1.48, 6.04, 28.39], [3.18, 18.12, 30.44], [-0.05, 4.03, 29.77], [3.59, 2.37, 30.45], [2.55, 18.08, 32.8], [5.92, 2.28, 32.57], [2.41, 3.28, 33.54], [-0.47, 5.89, 32.01], [1.2, 10.18, 6.96], [4.74, 8.2, 6.96], [4.68, 12.26, 6.96], [3.54, 6.13, 7.7], [3.54, 10.22, 8.85], [0.0, 8.18, 8.85], [3.54, 6.13, 10.0], [2.34, 8.21, 10.74], [-1.2, 10.19, 10.74], [2.4, 12.26, 10.74], [1.2, 10.19, 14.15], [4.74, 8.21, 14.15], [4.68, 12.26, 14.15], [3.54, 6.13, 14.89], [3.54, 10.22, 16.05], [0.0, 8.18, 16.05], [3.54, 6.13, 17.2], [2.34, 8.21, 17.95], [-1.2, 10.19, 17.95], [2.4, 12.26, 17.95], [1.2, 10.19, 21.36], [4.74, 8.21, 21.36], [4.68, 12.26, 21.36], [3.54, 6.13, 22.1], [3.54, 10.22, 23.25], [0.0, 8.18, 23.25], [3.54, 6.13, 24.41], [2.34, 8.21, 25.15], [-1.2, 10.19, 25.15], [2.4, 12.26, 25.15], [1.19, 10.29, 28.12], [4.76, 8.08, 28.51], [4.66, 12.02, 28.62], [3.84, 5.92, 29.35], [3.29, 10.0, 30.4], [0.2, 8.22, 29.86], [4.06, 5.07, 31.54], [3.0, 7.1, 32.96], [-0.28, 9.74, 32.3], [3.23, 10.78, 33.55], [-2.34, 16.31, 6.96], [1.2, 14.33, 6.96], [1.14, 18.39, 6.96], [-0.0, 12.26, 7.7], [0.0, 16.35, 8.85], [3.54, 14.31, 8.85], [0.0, 12.26, 10.0], [-1.2, 14.34, 10.74], [2.34, 16.32, 10.74], [2.4, -0.0, 10.74], [-2.34, 16.32, 14.15], [1.2, 14.34, 14.15], [4.68, -0.0, 14.15], [0.0, 12.26, 14.89], [0.0, 16.35, 16.05], [3.54, 14.31, 16.05], [0.0, 12.26, 17.2], [-1.2, 14.34, 17.95], [2.34, 16.32, 17.95], [2.4, -0.0, 17.95], [-2.34, 16.32, 21.36], [1.2, 14.34, 21.36], [4.68, -0.0, 21.36], [0.0, 12.26, 22.1], [0.0, 16.35, 23.25], [3.54, 14.31, 23.25], [0.0, 12.26, 24.41], [-1.2, 14.34, 25.15], [2.34, 16.32, 25.15], [2.4, -0.0, 25.15], [-2.6, 16.22, 29.4], [0.92, 14.31, 28.45], [4.67, 0.01, 29.0], [-0.01, 12.14, 29.33], [0.11, 16.22, 30.7], [3.11, 13.8, 30.31], [0.89, 12.04, 31.49], [-0.92, 13.68, 32.45], [2.86, 14.52, 33.24], [-1.34, 18.12, 32.82], [-0.79, 10.76, 46.8], [4.52, 8.92, 45.26], [-0.79, 10.77, 43.48], [4.52, 8.93, 41.75], [-0.79, 10.77, 40.0], [4.55, 8.96, 38.26], [-0.77, 10.77, 36.48], [4.95, 8.73, 34.68], [2.75, 10.76, 46.8], [0.98, 8.92, 45.26], [2.75, 10.77, 43.48], [0.98, 8.93, 41.75], [2.75, 10.77, 40.0], [1.0, 8.9, 38.23], [2.91, 10.8, 36.54], [1.24, 8.92, 34.83], [-0.79, 14.44, 46.8], [4.52, 12.6, 45.26], [-0.79, 14.45, 43.48], [4.52, 12.61, 41.75], [-0.79, 14.45, 40.0], [4.53, 12.62, 38.33], [-0.58, 14.6, 36.48], [-2.38, 12.9, 34.99], [2.75, 14.44, 46.8], [0.98, 12.6, 45.26], [2.75, 14.45, 43.48], [0.98, 12.61, 41.75], [2.75, 14.45, 40.0], [0.98, 12.58, 38.16], [2.49, 14.51, 36.48], [0.98, 12.45, 34.5], [-0.79, 18.12, 46.8], [-2.56, 16.28, 45.26], [-0.79, 18.13, 43.48], [-2.56, 16.29, 41.75], [-0.79, 18.13, 40.0], [-2.62, 16.18, 38.28], [-0.87, 18.04, 36.76], [-2.84, 16.59, 34.92], [2.75, 18.12, 46.8], [0.98, 16.28, 45.26], [2.75, 18.13, 43.48], [0.98, 16.29, 41.75], [2.75, 18.13, 40.0], [0.95, 16.32, 38.27], [2.56, 18.11, 36.7], [0.51, 16.06, 33.98], [2.75, 3.41, 46.8], [0.98, 1.57, 45.26], [2.75, 3.41, 43.48], [0.98, 1.57, 41.75], [2.75, 3.41, 40.0], [0.99, 1.53, 38.3], [2.7, 3.42, 36.5], [0.54, 1.57, 34.94], [6.29, 3.41, 46.8], [4.52, 1.57, 45.26], [6.29, 3.41, 43.48], [4.52, 1.57, 41.75], [6.29, 3.41, 40.0], [4.52, 1.67, 38.23], [6.32, 3.53, 36.6], [4.16, 1.09, 34.75], [2.75, 7.08, 46.8], [0.98, 5.24, 45.26], [2.75, 7.09, 43.48], [0.98, 5.25, 41.75], [2.75, 7.09, 40.0], [1.02, 5.23, 38.29], [2.93, 7.08, 36.6], [0.99, 5.51, 34.8], [-0.79, 7.08, 46.8], [4.52, 5.24, 45.26], [-0.79, 7.09, 43.48], [4.52, 5.25, 41.75], [-0.79, 7.09, 40.0], [4.52, 5.26, 38.22], [-0.82, 6.99, 36.55], [4.73, 4.88, 34.4]], "relaxed_positions_A": [[4.74, 4.05, 6.96], [1.2, 2.07, 6.96], [1.14, 6.13, 6.96], [3.54, 18.39, 7.7], [0.0, 4.09, 8.85], [3.54, 2.05, 8.85], [0.0, 0.0, 10.0], [5.88, 2.08, 10.74], [2.34, 4.05, 10.74], [-1.14, 6.13, 10.74], [4.74, 4.05, 14.15], [1.2, 2.08, 14.15], [1.14, 6.13, 14.15], [0.0, 0.0, 14.89], [0.0, 4.09, 16.05], [3.54, 2.04, 16.05], [0.0, 0.0, 17.2], [5.88, 2.08, 17.95], [2.34, 4.05, 17.95], [-1.14, 6.13, 17.95], [4.74, 4.05, 21.36], [1.2, 2.08, 21.36], [1.14, 6.13, 21.36], [0.0, 0.0, 22.1], [0.0, 4.09, 23.25], [3.54, 2.04, 23.25], [0.0, 0.0, 24.41], [5.88, 2.08, 25.15], [2.34, 4.05, 25.15], [-1.14, 6.13, 25.15], [4.74, 4.04, 28.06], [1.04, 1.54, 29.23], [1.46, 6.08, 28.42], [3.18, 18.12, 30.51], [-0.06, 4.05, 29.76], [3.6, 2.41, 30.42], [2.46, 17.99, 32.85], [5.92, 2.25, 32.62], [2.44, 3.3, 33.54], [-0.45, 5.84, 32.02], [1.2, 10.18, 6.96], [4.74, 8.2, 6.96], [4.68, 12.26, 6.96], [3.54, 6.13, 7.7], [3.54, 10.22, 8.85], [0.0, 8.18, 8.85], [3.54, 6.13, 10.0], [2.34, 8.21, 10.74], [-1.2, 10.19, 10.74], [2.4, 12.26, 10.74], [1.2, 10.19, 14.15], [4.74, 8.21, 14.15], [4.68, 12.26, 14.15], [3.54, 6.13, 14.89], [3.54, 10.22, 16.05], [0.0, 8.18, 16.05], [3.54, 6.13, 17.2], [2.34, 8.21, 17.95], [-1.2, 10.19, 17.95], [2.4, 12.26, 17.95], [1.2, 10.19, 21.36], [4.74, 8.21, 21.36], [4.68, 12.26, 21.36], [3.54, 6.13, 22.1], [3.54, 10.22, 23.25], [0.0, 8.18, 23.25], [3.54, 6.13, 24.41], [2.34, 8.21, 25.15], [-1.2, 10.19, 25.15], [2.4, 12.26, 25.15], [1.2, 10.28, 28.12], [4.71, 8.09, 28.55], [4.71, 12.04, 28.54], [3.8, 5.94, 29.44], [3.29, 10.11, 30.4], [0.15, 8.24, 29.88], [4.08, 4.95, 31.61], [2.98, 7.09, 33.05], [-0.31, 9.75, 32.31], [3.16, 10.79, 33.59], [-2.34, 16.31, 6.96], [1.2, 14.33, 6.96], [1.14, 18.39, 6.96], [-0.0, 12.26, 7.7], [0.0, 16.35, 8.85], [3.54, 14.31, 8.85], [0.0, 12.26, 10.0], [-1.2, 14.34, 10.74], [2.34, 16.32, 10.74], [2.4, 0.0, 10.74], [-2.34, 16.32, 14.15], [1.2, 14.34, 14.15], [4.68, 0.0, 14.15], [0.0, 12.26, 14.89], [0.0, 16.35, 16.05], [3.54, 14.31, 16.05], [0.0, 12.26, 17.2], [-1.2, 14.34, 17.95], [2.34, 16.32, 17.95], [2.4, 0.0, 17.95], [-2.34, 16.32, 21.36], [1.2, 14.34, 21.36], [4.68, 0.0, 21.36], [0.0, 12.26, 22.1], [0.0, 16.35, 23.25], [3.54, 14.31, 23.25], [0.0, 12.26, 24.41], [-1.2, 14.34, 25.15], [2.34, 16.32, 25.15], [2.4, 0.0, 25.15], [-2.54, 16.26, 29.42], [0.93, 14.34, 28.48], [4.67, 0.03, 29.03], [0.01, 12.15, 29.34], [0.18, 16.23, 30.76], [3.18, 13.8, 30.29], [0.94, 12.02, 31.52], [-0.94, 13.66, 32.44], [2.85, 14.53, 33.26], [-1.4, 18.1, 32.9], [-0.79, 10.76, 46.86], [4.52, 8.92, 45.31], [-0.79, 10.77, 43.54], [4.52, 8.93, 41.81], [-0.79, 10.76, 40.06], [4.55, 8.97, 38.3], [-0.78, 10.78, 36.51], [4.91, 8.76, 34.72], [2.75, 10.76, 46.86], [0.98, 8.92, 45.31], [2.75, 10.77, 43.54], [0.98, 8.93, 41.81], [2.75, 10.76, 40.06], [1.0, 8.87, 38.27], [2.91, 10.8, 36.54], [1.17, 8.95, 34.88], [-0.79, 14.44, 46.86], [4.52, 12.6, 45.31], [-0.79, 14.45, 43.54], [4.52, 12.6, 41.81], [-0.79, 14.44, 40.06], [4.52, 12.64, 38.35], [-0.62, 14.57, 36.55], [-2.38, 12.88, 34.98], [2.75, 14.44, 46.86], [0.98, 12.6, 45.31], [2.75, 14.45, 43.54], [0.98, 12.6, 41.81], [2.75, 14.44, 40.06], [0.96, 12.57, 38.22], [2.51, 14.47, 36.53], [0.97, 12.5, 34.54], [-0.79, 18.12, 46.86], [-2.56, 16.28, 45.31], [-0.79, 18.12, 43.54], [-2.56, 16.28, 41.81], [-0.79, 18.12, 40.06], [-2.59, 16.18, 38.34], [-0.84, 18.05, 36.82], [-2.88, 16.57, 35.0], [2.75, 18.12, 46.86], [0.98, 16.28, 45.31], [2.75, 18.12, 43.54], [0.98, 16.28, 41.81], [2.75, 18.12, 40.06], [0.97, 16.31, 38.31], [2.54, 18.14, 36.74], [0.49, 16.06, 34.01], [2.75, 3.4, 46.86], [0.98, 1.56, 45.31], [2.75, 3.41, 43.54], [0.98, 1.57, 41.81], [2.75, 3.41, 40.06], [0.99, 1.53, 38.34], [2.72, 3.42, 36.53], [0.57, 1.57, 34.94], [6.29, 3.4, 46.86], [4.52, 1.56, 45.31], [6.29, 3.41, 43.54], [4.52, 1.57, 41.81], [6.29, 3.41, 40.06], [4.5, 1.68, 38.3], [6.31, 3.53, 36.64], [4.18, 1.05, 34.74], [2.75, 7.08, 46.86], [0.98, 5.24, 45.31], [2.75, 7.09, 43.54], [0.98, 5.25, 41.81], [2.75, 7.09, 40.06], [1.02, 5.22, 38.31], [2.93, 7.08, 36.62], [0.96, 5.49, 34.82], [-0.79, 7.08, 46.86], [4.52, 5.24, 45.31], [-0.79, 7.09, 43.54], [4.52, 5.25, 41.81], [-0.79, 7.09, 40.06], [4.51, 5.26, 38.27], [-0.85, 7.01, 36.57], [4.71, 4.93, 34.48]], "largest_force_eV_per_A": 0.064}, "notes_on_the_results": {"warnings": ["The Fermi level has reached r²SCAN's own conduction band, whose carriers hold it back, so the barriers are less sure. The edges are read just behind the relaxed atoms.", "The joined cell has rearranged, moving an atom of Te in InSiTe₃ by 2.1 Å, and another search could end elsewhere.", "The crystals have begun to react or mix, and the values include that. These atoms have lost at least half of their shortest bonds to their own crystal, and are bonded to the other: 1 Si of InSiTe₃ (from Te to Y) and 2 Te of InSiTe₃ (from Si to Y)."]}, "run_times": ["structure search with the learned potential PET-MAD and D3 (200 atoms): 537 s on 16 vCPUs (AMD EPYC).", "r²SCAN+rVV10 potentials and edges of a bulk crystal in our DFT code (10 atoms): 5 s on 16 vCPUs (AMD EPYC).", "HSE06 band edges of a bulk crystal in our DFT code (10 atoms): 15 s on 16 vCPUs (AMD EPYC).", "r²SCAN+rVV10 relaxation of a slab in our DFT code, 5 runs (80 to 200 atoms): 50 to 873 s each on 16 vCPUs (AMD EPYC, Intel Xeon).", "r²SCAN+rVV10 single point of a slab in our DFT code, 2 runs (200 atoms): 407 to 544 s each on 60 vCPUs (AMD EPYC, Intel Xeon).", "r²SCAN+rVV10 single point of a slab in our DFT code, 3 runs (80 to 120 atoms): 100 to 341 s each on 16 vCPUs (AMD EPYC)."]}